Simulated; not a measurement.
{"series": "Solutes and the host's own atoms diffusing along the coincidence interface of Mo(110) with N-terminated WC-type TaN(0001)", "what_changes": "the moving element", "about": "These values are gathered from the members' own records, and the series may have further members that aren't given here. A pair of members is compared in the methods that have both. The methods disagree on it if two put it in opposite orders, each by more than any stated margin, and it's otherwise too close to tell if one is within that margin. Signs are counted likewise. A percentage is null where the mean size is within the margin. Agreement between methods doesn't show that they're right.", "quantities": [{"quantity": "activation energy in the easiest direction, in eV", "methods_and_checks": ["r²SCAN forms and saddles in the DFT code, from a learned potential's search, with the other methods as single points on those structures, scaled to their own lattices. They're at 0 K, with one defect in a small periodic cell. Each activation energy counts from the lowest state in its own cell, so an interface that binds the mover can have a higher one than the crystal and still carry more. H, B, C, N and O were made to travel only as interstitials. Guests weren't tried inside the liner or cap. This sort missed its lab check, of activation energies along wires' interfaces. Differences between liners or caps were off by 0.39 eV, or 128% of their measured size. Real liners and caps are often amorphous, and ours are crystals."], "members": [{"member": "H", "r²SCAN": 0.76, "PBEsol": 0.8, "RPBE": 0.71}, {"member": "B", "r²SCAN": 2.39, "PBEsol": 2.35, "RPBE": 2.25}, {"member": "C", "r²SCAN": 2.63, "PBEsol": 2.62, "RPBE": 2.46}, {"member": "N", "r²SCAN": 2.43, "PBEsol": 2.35, "RPBE": 2.17}, {"member": "O", "note": "For O as an interstitial, at the interface: the host can rebuild around it into a structure that is 0.13 eV lower in r²SCAN, at the relaxations' settings. That was set aside, so its forms here are only metastable, and a route through rebuilt ones might have a lower top.", "r²SCAN": 1.92, "PBEsol": 1.93, "RPBE": 1.66}, {"member": "F", "r²SCAN": 1.5, "PBEsol": 1.4, "RPBE": 1.36}, {"member": "Si", "note": "For Si as an interstitial, or on a site beside an interstitial Mo atom, at the interface: in this narrow cell it can travel through its periodic image, by a closed row of displaced atoms or by leaving a part of itself behind, which is no lone defect's route. Such forms, and the hops whose proposed paths do so, were set aside. ", "r²SCAN": 3.77, "PBEsol": 3.81, "RPBE": 3.33}, {"member": "Cl", "r²SCAN": 2.83, "PBEsol": 2.79, "RPBE": 2.54}, {"member": "Ti", "note": "For Ti in place of Mo, with one Mo vacancy, at the interface: in this narrow cell it can travel through its periodic image, by a closed row of displaced atoms or by leaving a part of itself behind, which is no lone defect's route. Such forms, and the hops whose proposed paths do so, were set aside. ", "r²SCAN": 3.74, "PBEsol": 3.98, "RPBE": 3.33}, {"member": "Mo's own atoms", "r²SCAN": 3.42, "PBEsol": 3.65, "RPBE": 3.05}], "agreement": {"margin": 0.05, "all methods": {"on_each_member's_sign": {"agree": 10, "disagree": 0}, "on_each_pair's_order": {"agree": 43, "disagree": 0, "too_close_to_tell": 2}}, "PBEsol against r²SCAN": {"on_each_member's_sign": {"agree": 10, "disagree": 0}, "on_each_pair's_order": {"agree": 43, "disagree": 0, "too_close_to_tell": 2}, "mean_difference": 0.029, "mean_absolute_difference_as_percent_of_the_mean_size": 3.3, "mean_absolute_difference_in_changes_between_members_as_percent_of_their_mean_size": 11.4}, "RPBE against r²SCAN": {"on_each_member's_sign": {"agree": 10, "disagree": 0}, "on_each_pair's_order": {"agree": 43, "disagree": 0, "too_close_to_tell": 2}, "mean_difference": -0.253, "mean_absolute_difference_as_percent_of_the_mean_size": 10.0, "mean_absolute_difference_in_changes_between_members_as_percent_of_their_mean_size": 13.3}}}, {"quantity": "segregation energy of the lowest state, in eV (negative where it's bound)", "methods_and_checks": ["r²SCAN forms and saddles in the DFT code, from a learned potential's search, with the other methods as single points on those structures, scaled to their own lattices. They're at 0 K, with one defect in a small periodic cell. Each activation energy counts from the lowest state in its own cell, so an interface that binds the mover can have a higher one than the crystal and still carry more. H, B, C, N and O were made to travel only as interstitials. Guests weren't tried inside the liner or cap. This sort missed its lab check, of activation energies along wires' interfaces. Differences between liners or caps were off by 0.39 eV, or 128% of their measured size. Real liners and caps are often amorphous, and ours are crystals."], "members": [{"member": "H", "r²SCAN": -0.83, "PBEsol": -0.88, "RPBE": -0.78}, {"member": "B", "r²SCAN": -1.99, "PBEsol": -1.9, "RPBE": -1.82}, {"member": "C", "r²SCAN": -2.09, "PBEsol": -2.0, "RPBE": -1.89}, {"member": "N", "r²SCAN": -2.16, "PBEsol": -2.03, "RPBE": -1.93}, {"member": "O", "note": "For O as an interstitial, at the interface: the host can rebuild around it into a structure that is 0.13 eV lower in r²SCAN, at the relaxations' settings. That was set aside, so its forms here are only metastable, and a route through rebuilt ones might have a lower top. For O as an interstitial, in the perfect crystal: its path is nearly flat, and in r²SCAN, PBEsol and RPBE the point that the search took for its top lies under its lowest form, so the energies count from that point, and the barrier is the size of their difference.", "r²SCAN": -2.38, "PBEsol": -2.16, "RPBE": -2.07}, {"member": "F", "r²SCAN": -2.18, "PBEsol": -1.81, "RPBE": -1.79}, {"member": "Si", "note": "For Si as an interstitial, or on a site beside an interstitial Mo atom, at the interface: in this narrow cell it can travel through its periodic image, by a closed row of displaced atoms or by leaving a part of itself behind, which is no lone defect's route. Such forms, and the hops whose proposed paths do so, were set aside. ", "r²SCAN": -0.3, "PBEsol": -0.28, "RPBE": -0.29}, {"member": "Cl", "r²SCAN": -1.52, "PBEsol": -1.01, "RPBE": -1.34}, {"member": "Ti", "note": "For Ti in place of Mo, with one Mo vacancy, at the interface: in this narrow cell it can travel through its periodic image, by a closed row of displaced atoms or by leaving a part of itself behind, which is no lone defect's route. Such forms, and the hops whose proposed paths do so, were set aside. ", "r²SCAN": -1.04, "PBEsol": -0.87, "RPBE": -0.92}], "agreement": {"margin": 0.05, "all methods": {"on_each_member's_sign": {"agree": 9, "disagree": 0}, "on_each_pair's_order": {"agree": 31, "disagree": 2, "too_close_to_tell": 3}}, "PBEsol against r²SCAN": {"on_each_member's_sign": {"agree": 9, "disagree": 0}, "on_each_pair's_order": {"agree": 31, "disagree": 2, "too_close_to_tell": 3}, "mean_difference": 0.172, "mean_absolute_difference_as_percent_of_the_mean_size": 11.4, "mean_absolute_difference_in_changes_between_members_as_percent_of_their_mean_size": 23.9}, "RPBE against r²SCAN": {"on_each_member's_sign": {"agree": 9, "disagree": 0}, "on_each_pair's_order": {"agree": 32, "disagree": 1, "too_close_to_tell": 3}, "mean_difference": 0.184, "mean_absolute_difference_as_percent_of_the_mean_size": 11.5, "mean_absolute_difference_in_changes_between_members_as_percent_of_their_mean_size": 16.8}}}, {"quantity": "activation energy in the easiest direction less the perfect crystal's, in eV", "methods_and_checks": ["r²SCAN forms and saddles in the DFT code, from a learned potential's search, with the other methods as single points on those structures, scaled to their own lattices. They're at 0 K, with one defect in a small periodic cell. Each activation energy counts from the lowest state in its own cell, so an interface that binds the mover can have a higher one than the crystal and still carry more. H, B, C, N and O were made to travel only as interstitials. Guests weren't tried inside the liner or cap. This sort missed its lab check, of activation energies along wires' interfaces. Differences between liners or caps were off by 0.39 eV, or 128% of their measured size. Real liners and caps are often amorphous, and ours are crystals."], "members": [{"member": "H", "r²SCAN": 0.59, "PBEsol": 0.64, "RPBE": 0.55}, {"member": "B", "r²SCAN": 1.1, "PBEsol": 1.11, "RPBE": 1.05}, {"member": "C", "r²SCAN": 1.31, "PBEsol": 1.29, "RPBE": 1.22}, {"member": "N", "r²SCAN": 1.64, "PBEsol": 1.56, "RPBE": 1.49}, {"member": "O", "note": "For O as an interstitial, at the interface: the host can rebuild around it into a structure that is 0.13 eV lower in r²SCAN, at the relaxations' settings. That was set aside, so its forms here are only metastable, and a route through rebuilt ones might have a lower top. For O as an interstitial, in the perfect crystal: its path is nearly flat, and in r²SCAN, PBEsol and RPBE the point that the search took for its top lies under its lowest form, so the energies count from that point, and the barrier is the size of their difference.", "r²SCAN": 1.9, "PBEsol": 1.86, "RPBE": 1.56}, {"member": "F", "r²SCAN": 0.93, "PBEsol": 0.75, "RPBE": 0.64}, {"member": "Si", "note": "For Si as an interstitial, or on a site beside an interstitial Mo atom, at the interface: in this narrow cell it can travel through its periodic image, by a closed row of displaced atoms or by leaving a part of itself behind, which is no lone defect's route. Such forms, and the hops whose proposed paths do so, were set aside. ", "r²SCAN": -0.47, "PBEsol": -0.26, "RPBE": -0.46}, {"member": "Cl", "r²SCAN": -0.23, "PBEsol": -0.38, "RPBE": -0.46}, {"member": "Ti", "note": "For Ti in place of Mo, with one Mo vacancy, at the interface: in this narrow cell it can travel through its periodic image, by a closed row of displaced atoms or by leaving a part of itself behind, which is no lone defect's route. Such forms, and the hops whose proposed paths do so, were set aside. ", "r²SCAN": -0.82, "PBEsol": -0.41, "RPBE": -0.77}, {"member": "Mo's own atoms", "r²SCAN": -1.0, "PBEsol": -0.58, "RPBE": -0.9}], "agreement": {"margin": 0.05, "all methods": {"on_each_member's_sign": {"agree": 10, "disagree": 0}, "on_each_pair's_order": {"agree": 43, "disagree": 1, "too_close_to_tell": 1}}, "PBEsol against r²SCAN": {"on_each_member's_sign": {"agree": 10, "disagree": 0}, "on_each_pair's_order": {"agree": 43, "disagree": 1, "too_close_to_tell": 1}, "mean_difference": 0.063, "mean_absolute_difference_as_percent_of_the_mean_size": 15.7, "mean_absolute_difference_in_changes_between_members_as_percent_of_their_mean_size": 19.6}, "RPBE against r²SCAN": {"on_each_member's_sign": {"agree": 10, "disagree": 0}, "on_each_pair's_order": {"agree": 44, "disagree": 0, "too_close_to_tell": 1}, "mean_difference": -0.103, "mean_absolute_difference_as_percent_of_the_mean_size": 13.5, "mean_absolute_difference_in_changes_between_members_as_percent_of_their_mean_size": 14.0}}}, {"quantity": "activation energy of that mover's dilute flux in the easiest direction less the perfect crystal's, in eV (with the segregation energy counted)", "methods_and_checks": ["r²SCAN forms and saddles in the DFT code, from a learned potential's search, with the other methods as single points on those structures, scaled to their own lattices. They're at 0 K, with one defect in a small periodic cell. Each activation energy counts from the lowest state in its own cell, so an interface that binds the mover can have a higher one than the crystal and still carry more. H, B, C, N and O were made to travel only as interstitials. Guests weren't tried inside the liner or cap. This sort missed its lab check, of activation energies along wires' interfaces. Differences between liners or caps were off by 0.39 eV, or 128% of their measured size. Real liners and caps are often amorphous, and ours are crystals."], "members": [{"member": "H", "r²SCAN": -0.24, "PBEsol": -0.24, "RPBE": -0.24}, {"member": "B", "r²SCAN": -0.89, "PBEsol": -0.79, "RPBE": -0.77}, {"member": "C", "r²SCAN": -0.78, "PBEsol": -0.71, "RPBE": -0.67}, {"member": "N", "r²SCAN": -0.52, "PBEsol": -0.47, "RPBE": -0.44}, {"member": "O", "note": "For O as an interstitial, at the interface: the host can rebuild around it into a structure that is 0.13 eV lower in r²SCAN, at the relaxations' settings. That was set aside, so its forms here are only metastable, and a route through rebuilt ones might have a lower top. For O as an interstitial, in the perfect crystal: its path is nearly flat, and in r²SCAN, PBEsol and RPBE the point that the search took for its top lies under its lowest form, so the energies count from that point, and the barrier is the size of their difference.", "r²SCAN": -0.49, "PBEsol": -0.3, "RPBE": -0.51}, {"member": "F", "r²SCAN": -1.25, "PBEsol": -1.06, "RPBE": -1.14}, {"member": "Si", "note": "For Si as an interstitial, or on a site beside an interstitial Mo atom, at the interface: in this narrow cell it can travel through its periodic image, by a closed row of displaced atoms or by leaving a part of itself behind, which is no lone defect's route. Such forms, and the hops whose proposed paths do so, were set aside. ", "r²SCAN": -0.77, "PBEsol": -0.54, "RPBE": -0.75}, {"member": "Cl", "r²SCAN": -1.75, "PBEsol": -1.38, "RPBE": -1.79}, {"member": "Ti", "note": "For Ti in place of Mo, with one Mo vacancy, at the interface: in this narrow cell it can travel through its periodic image, by a closed row of displaced atoms or by leaving a part of itself behind, which is no lone defect's route. Such forms, and the hops whose proposed paths do so, were set aside. ", "r²SCAN": -1.85, "PBEsol": -1.28, "RPBE": -1.69}], "agreement": {"margin": 0.05, "all methods": {"on_each_member's_sign": {"agree": 9, "disagree": 0}, "on_each_pair's_order": {"agree": 32, "disagree": 3, "too_close_to_tell": 1}}, "PBEsol against r²SCAN": {"on_each_member's_sign": {"agree": 9, "disagree": 0}, "on_each_pair's_order": {"agree": 33, "disagree": 1, "too_close_to_tell": 2}, "mean_difference": 0.197, "mean_absolute_difference_as_percent_of_the_mean_size": 20.7, "mean_absolute_difference_in_changes_between_members_as_percent_of_their_mean_size": 30.9}, "RPBE against r²SCAN": {"on_each_member's_sign": {"agree": 9, "disagree": 0}, "on_each_pair's_order": {"agree": 32, "disagree": 1, "too_close_to_tell": 3}, "mean_difference": 0.06, "mean_absolute_difference_as_percent_of_the_mean_size": 7.7, "mean_absolute_difference_in_changes_between_members_as_percent_of_their_mean_size": 13.0}}}]}